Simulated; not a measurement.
{"material": "P6₃mc Ru₇B₃(10-10) on I-42d SiO₂(100)", "family": "metals on semiconductors and insulators", "design": {"substrate": "SiO2 I-42d", "film": "Ru7B3", "fit": 1}, "method": "One abrupt interface between two stoichiometric slabs in vacuum, at 0 K, with the film strained to the substrate. Indices are on the axes of each space group's standard setting. Each crystal was relaxed beforehand in r²SCAN+rVV10 in VASP. The learned potential PET-MAD ranked its faces and endings, and with D3 chose the arrangement, and but for magnetic metals and some other magnets set the film's thinning and inner displacements and each slab's far face, which DFT holds as they are. r²SCAN+rVV10 in our DFT code (PAW, 480 eV, dipole correction) relaxed up to 6 Å on each side of the interface, and the same atoms of each slab alone, for up to three pairs of endings. The values are those of the pair with the highest work of separation less the cost of its two cuts, which is the potential's less what the bare slabs gain in DFT. That pair's bare substrate is then looked up in a table, made once beforehand, of the slabs that this library's calculations relaxed for the same cut of that face. The lowest in the same cell and on the same k-mesh is taken, unless one on another mesh, or in a smaller cell that tiles this one, is clearly lower. Any with more paired anions is passed over. The table's slab is run as it stands, in this cell and on this k-mesh, and here it's 1.06 J/m² lower than the search's own. So the work of separation, the substrate's bare levels and the dipole are that slab's. The bare film is the search's own, and may not be its lowest. The field that carries the joined cell's band edges to the interface is still fitted with the search's own slab. Band edges are those of the unstrained bulk crystals in HSE06, plus any spin–orbit shift, lined up by the atoms' potentials in each slab's middle, and followed to the interface along any field there.", "check_against_measurements": {"summary": "The barriers were compared with published measurements on 249 pairs, whatever face was measured and with a pair's two barriers related by its measured gap, and were 0.45 eV off for electrons and 0.53 for holes (root mean square), with the largest misses on wide gaps. Their differences between two substrates under one metal beat predicting none, though for electrons only narrowly without the gaps of over 5 eV, but those between two metals on one substrate didn't: they were 0.44 eV off against 0.38, though 70% of those measured at 0.2 eV or more had the right sign. The works were compared with those of 62 pairs, mostly from liquid drops on ceramics or glass and then raised by 28% (the median by which the solid metals' calculated surface energies exceed their liquids' measured surface tensions), and were 0.76 J/m² too high on average, most of all on nitrides, SiC and diamond, and their differences were worse than predicting none (1.04 against 0.54 J/m²). The dipole is unchecked. Where two metals' barriers were calculated to differ by 0.65 eV or more, the measured difference was typically a third of that, so a ranking of metals is the calculation's, and may not hold in real contacts. The 25 electron barriers that were calculated at 0.6 eV or less, with 1.5 eV or more for holes, were 0.5 eV too low on average. About a fifth of the library was added after this comparison: most of its magnets, ordered alloys and semimetals, every crystal of over 24 atoms, and those with Pr, Nd or a noble gas. Eleven electron barriers with those metals, seven of them Cr's, were then 0.77 eV off, or 0.43 without Cr on BN, which was 2.2 eV too low. Three more were stopped unfinished.", "properties": {"electron barrier": {"bar": "missed, with an error in a change of substrate of 0.63 eV, against a bar of 0.40 and 1.31 for predicting no change", "least_change_taken_as_resolved": "0.65 eV"}, "hole barrier": {"bar": "missed, with an error in a change of substrate of 0.80 eV, against a bar of 0.40 and 1.71 for predicting no change", "least_change_taken_as_resolved": "0.8 eV"}}, "failed": {"a barrier's change between two metals on one substrate": "an error of 0.44 eV, against a bar of 0.40 and 0.38 for predicting no change", "work of separation": "an error in a change of 1.04 J/m², against a bar of 0.45 and 0.54 for predicting no change"}}, "known_limit": "Against measurements of liquid metals on crystals with a gap, this method's works of separation did worse than predicting no change. They are those of ideal, clean faces, and can be many times the measured ones, above all on diamond, SiC and nitrides. Our DFT code often warns that a k-mesh, which is shifted off Γ, lacks the crystal's symmetry. For 107 bulk crystals with that warning, the HSE06 gaps were within 0.1 eV of VASP's. Its effect on the slabs is untested.", "warnings": ["Nothing tests how far the two crystals would react in time, or whether this interface could be grown. Other faces, endings or oxygen contents can give very different values."], "caution": "Some of these results are doubtful; see the notes after them.", "substrate": {"formula": "SiO2", "space_group": "I-42d", "lattice_lengths_A": [4.886, 4.886, 7.298], "face": "(100)", "cells_in_the_ending": 1, "outer_planes_before_relaxing": "O, O at 0.7 Å, Si₂ at 1.2 Å, O at 1.7 Å (the cut goes through a plane of O₂, and leaves it partly filled, with O)", "on_the_relaxed_bare_face": "each element's outermost atom lies at a depth of 0.0 Å for O and 1.2 Å for Si", "hse06_gap_eV": 7.83, "r2scan_rvv10_gap_without_spin_orbit_coupling_eV": 6.53, "spin_orbit_coupling_included": false, "bare_ionisation_energy_eV": 9.83, "bare_electron_affinity_eV": 2.0}, "film": {"formula": "Ru7B3", "space_group": "P6_3mc", "lattice_lengths_A": [7.454, 7.454, 4.7], "face": "(10-10)", "cells_in_the_ending": 1, "outer_planes_before_relaxing": "Ru₂, B₂ at 0.4 Å, Ru at 0.8 Å, RuB at 1.5 Å (the cut goes through a plane of Ru₃, and leaves it partly filled, with Ru₂)", "on_the_relaxed_bare_face": "each element's outermost atom lies at a depth of 0.0 Å for Ru and 0.3 Å for B", "note": "The lattice lengths are the unstrained crystal's, and the bare levels the strained film's.", "bare_work_function_eV": 4.71}, "fit": "1 cell of Ru₇B₃(10-10) on 1 of SiO₂(100), with [0001] along [010], in 35.7 Å² and 88 atoms; the film is strained by +4.0% and −2.1% in the plane and −0.7% along its normal", "values": {"electron_barrier_eV": 3.43, "hole_barrier_eV": 4.39, "work_of_separation_J_per_m2": 1.68, "shortest_distance_across_A": 1.41, "interface_dipole_eV": -0.73}, "standard_errors": {"electron_barrier_eV": 0.04, "hole_barrier_eV": 0.04, "work_of_separation_J_per_m2": 0.14, "shortest_distance_across_A": 0.01, "interface_dipole_eV": 0.15}, "definitions": {"electron_barrier_eV": "The substrate's conduction edge less the Fermi level.", "hole_barrier_eV": "The Fermi level less the substrate's valence edge.", "work_of_separation_J_per_m2": "The energy to part the interface into two relaxed slabs, with the film still strained.", "shortest_distance_across_A": "The shortest distance between an atom of the substrate and one of the film.", "interface_dipole_eV": "How far joining raises the film's levels against the substrate's, from where a common vacuum level puts them.", "standard_errors": "Rough allowances for tied endings or joined cells, a field in a slab, charge in r²SCAN's bands or a semimetal's gap on the k-mesh. They aren't statistical, and leave out the method's own error."}, "search": ["the learned potential PET-MAD, with D3's dispersion, relaxed 48 placings of 3 pairs of endings, and has a work of separation of 2.68 J/m² for this one, against its own bare slabs", "SiO₂ ends, before relaxing and in one cell of its face, in O, O at 0.7 Å, Si₂ at 1.2 Å, O at 1.7 Å (the cut goes through a plane of O₂, and leaves it partly filled, with O)", "Ru₇B₃ ends, before relaxing and in one cell of its face, in Ru₂, B₂ at 0.4 Å, Ru at 0.8 Å, RuB at 1.5 Å (the cut goes through a plane of Ru₃, and leaves it partly filled, with Ru₂)"], "other_endings": ["with Ru₇B₃ ending in Ru₃, B₂ at 0.7 Å, Ru at 1.0 Å, RuB at 1.7 Å, the search's own cells rank 0.04 J/m² behind in the same DFT, and that pair was taken no further", "with Ru₇B₃ ending in Ru, Ru₃ at 1.3 Å, B₂ at 1.8 Å, Ru at 2.1 Å (the cut goes through a plane of Ru₃, and leaves it partly filled, with Ru), the search's own cells rank 0.31 J/m² behind in the same DFT, and that pair was taken no further", "another pair of endings ties with the first, in this ranking or in the potential's alone, so its values could have come first"], "bonding": "shortest distance across 1.41 Å (B–O, the film's atom first); contacts within 1.17 times their covalent radii and 0.7 Å of both atoms' shortest: B–O 2.8 per nm² at 1.41 Å, Ru–O 2.8 per nm² at 2.18 Å, Ru–Si 5.6 per nm² at 2.40–2.82 Å", "structure": {"cell_A": [[4.886, 0.0, 0.0], [0.0, 7.298, 0.0], [0.0, 0.0, 46.08]], "symbols": "O O Si Si O O O O Si Si O O O O Si Si O O O O Si Si O O O O Si Si O O O O Si Si O O O O Si Si O O O O Si Si O O Ru Ru Ru Ru B B Ru Ru B Ru Ru Ru Ru B Ru Ru B B Ru Ru Ru Ru Ru Ru B B Ru Ru B Ru Ru Ru Ru B Ru Ru B B Ru Ru", "substrate_atoms": 48, "positions_from_the_learned_potential_A": [[4.09, 0.76, 6.71], [1.07, 2.74, 7.39], [4.72, 1.63, 7.77], [2.17, 3.28, 8.35], [3.63, 2.75, 8.5], [1.86, 4.59, 9.17], [0.54, 1.02, 9.15], [3.74, 6.36, 9.83], [2.49, 5.53, 10.38], [0.04, 0.05, 10.33], [1.29, 6.47, 10.87], [4.36, 0.91, 11.58], [2.97, 4.55, 11.57], [1.22, 2.74, 12.27], [4.89, 1.82, 12.8], [2.44, 3.65, 12.8], [3.66, 2.74, 13.33], [1.92, 4.56, 14.02], [0.53, 0.91, 14.02], [3.66, 6.39, 14.72], [2.44, 5.47, 15.24], [0.0, 0.0, 15.24], [1.22, 6.39, 15.77], [4.36, 0.91, 16.47], [2.97, 4.56, 16.47], [1.22, 2.74, 17.16], [4.89, 1.82, 17.69], [2.44, 3.65, 17.69], [3.66, 2.74, 18.21], [1.92, 4.56, 18.91], [0.53, 0.91, 18.91], [3.66, 6.39, 19.6], [2.44, 5.47, 20.13], [0.0, 0.0, 20.13], [1.22, 6.38, 20.66], [4.39, 0.9, 21.38], [2.96, 4.53, 21.33], [1.39, 2.54, 22.14], [0.06, 1.76, 22.62], [2.54, 3.6, 22.56], [3.83, 2.82, 23.1], [1.98, 4.52, 23.76], [0.38, 0.84, 23.91], [3.11, 6.8, 24.61], [2.14, 5.56, 24.95], [4.54, 0.12, 25.18], [0.59, 6.0, 25.31], [2.73, 4.79, 26.3], [3.54, 3.44, 39.37], [1.02, 3.46, 38.65], [2.3, 1.23, 38.24], [2.3, 5.68, 38.24], [4.35, 1.83, 38.21], [4.35, 5.07, 38.21], [4.59, 7.1, 37.57], [3.08, 3.45, 36.92], [1.73, 7.1, 36.78], [0.59, 4.81, 36.35], [0.59, 2.09, 36.35], [3.06, 1.16, 35.7], [3.06, 5.74, 35.69], [4.2, 3.45, 35.18], [0.55, 7.1, 34.98], [2.17, 3.45, 34.34], [1.73, 5.53, 34.03], [1.73, 1.37, 34.02], [4.63, 4.8, 33.6], [4.64, 2.1, 33.59], [3.06, 7.1, 33.35], [0.62, 7.1, 32.3], [2.19, 4.8, 32.02], [2.19, 2.11, 32.02], [4.14, 5.56, 31.62], [4.15, 1.35, 31.62], [4.62, 3.45, 31.25], [3.0, 7.11, 30.66], [1.74, 3.46, 30.38], [0.62, 1.16, 29.94], [0.61, 5.72, 29.94], [3.09, 4.83, 29.32], [3.07, 2.09, 29.3], [4.15, 7.03, 28.75], [0.65, 3.46, 28.6], [2.01, 7.08, 28.18], [1.61, 1.79, 27.8], [1.95, 4.9, 27.5], [4.6, 1.14, 27.33], [4.78, 5.63, 27.34]], "relaxed_positions_A": [[4.09, 0.76, 6.71], [1.07, 2.74, 7.39], [4.72, 1.63, 7.77], [2.17, 3.28, 8.35], [3.63, 2.75, 8.5], [1.86, 4.59, 9.17], [0.54, 1.02, 9.15], [3.74, 6.36, 9.83], [2.49, 5.53, 10.38], [0.04, 0.05, 10.33], [1.29, 6.47, 10.87], [4.36, 0.91, 11.58], [2.97, 4.55, 11.57], [1.22, 2.74, 12.27], [4.89, 1.82, 12.8], [2.44, 3.65, 12.8], [3.66, 2.74, 13.33], [1.92, 4.56, 14.02], [0.53, 0.91, 14.02], [3.66, 6.39, 14.72], [2.44, 5.47, 15.24], [0.0, 0.0, 15.24], [1.22, 6.39, 15.77], [4.36, 0.91, 16.47], [2.97, 4.56, 16.47], [1.22, 2.74, 17.16], [4.89, 1.82, 17.69], [2.44, 3.65, 17.69], [3.66, 2.74, 18.21], [1.92, 4.56, 18.91], [0.53, 0.91, 18.91], [3.66, 6.39, 19.6], [2.44, 5.47, 20.13], [0.0, 0.0, 20.13], [1.22, 6.38, 20.66], [4.39, 0.9, 21.38], [2.97, 4.51, 21.3], [1.41, 2.52, 22.14], [0.07, 1.76, 22.63], [2.54, 3.59, 22.55], [3.85, 2.83, 23.09], [1.98, 4.54, 23.71], [0.37, 0.83, 23.91], [3.12, 6.78, 24.62], [2.15, 5.54, 24.94], [4.55, 0.11, 25.21], [0.61, 5.99, 25.31], [2.7, 4.73, 26.26], [3.51, 3.47, 39.4], [0.99, 3.48, 38.67], [2.27, 1.25, 38.27], [2.28, 5.7, 38.27], [4.33, 1.86, 38.24], [4.33, 5.09, 38.24], [4.56, 7.12, 37.6], [3.05, 3.48, 36.95], [1.71, 7.12, 36.81], [0.56, 4.83, 36.38], [0.56, 2.12, 36.38], [3.03, 1.18, 35.72], [3.04, 5.76, 35.72], [4.17, 3.47, 35.21], [0.52, 7.12, 35.01], [2.14, 3.47, 34.37], [1.7, 5.55, 34.05], [1.7, 1.39, 34.05], [4.61, 4.83, 33.62], [4.61, 2.13, 33.62], [3.03, 7.12, 33.37], [0.57, 7.11, 32.31], [2.24, 4.79, 32.06], [2.18, 2.13, 32.04], [4.14, 5.56, 31.61], [4.11, 1.36, 31.64], [4.61, 3.44, 31.27], [3.01, 7.12, 30.65], [1.76, 3.52, 30.37], [0.65, 1.14, 29.99], [0.66, 5.72, 29.98], [3.12, 4.86, 29.31], [3.05, 2.11, 29.34], [4.17, 7.02, 28.77], [0.63, 3.44, 28.65], [2.05, 7.12, 28.2], [1.64, 1.85, 27.74], [1.98, 4.81, 27.47], [4.61, 1.16, 27.37], [4.88, 5.64, 27.38]], "largest_force_eV_per_A": 0.018}, "notes_on_the_results": {"warnings": ["The slab of SiO₂ carries a field, by which its levels are put 0.14 eV higher at the interface than in its middle. The values are less sure for that.", "Alone, the slab of SiO₂ has states deep in its gap, as a face that isn't fully reconstructed does. Its bare levels, the dipole and the work may therefore be far from a real surface's, and so may the line-up where the crystals hardly bond.", "Alone, the slab of SiO₂ has rearranged, moving an atom of O by 2.2 Å. Its bare levels are that slab's, and the work is measured against it.", "The method joins the film to the table's slab again only where under 0.5 J/m² of work is left, so this joined cell is the search's own, and may not be the lowest. A lower one would have a higher work, and could have another line-up and dipole.", "The comparison with measurements had each search's own bare slabs and joined cell, so it doesn't test a work that is found this way."]}, "run_times": ["structure search with the learned potential PET-MAD and D3 (88 atoms): 471 s on 16 vCPUs (AMD EPYC).", "r²SCAN+rVV10 potentials and edges of a bulk crystal in our DFT code (6 atoms): 6 s on 16 vCPUs (AMD EPYC).", "HSE06 band edges of a bulk crystal in our DFT code (6 atoms): 8 s on 16 vCPUs (AMD EPYC).", "r²SCAN+rVV10 relaxation of a slab in our DFT code, 7 runs (40 to 88 atoms): 40 to 334 s each on 16 vCPUs (Intel Xeon).", "r²SCAN+rVV10 single point of a slab in our DFT code, 7 runs (40 to 88 atoms): 52 to 308 s each on 16 vCPUs (Intel Xeon).", "r²SCAN+rVV10 single point of the table's slab in our DFT code (48 atoms): 144 s on 16 vCPUs (Intel Xeon).", "HSE06 band edges of SiO₂, at listed points and over the zone, in our DFT code (6 atoms): 9 s on 16 vCPUs (AMD EPYC)."]}